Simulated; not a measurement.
{"series": "Pairs of Ti on a site of Hf with a defect between the sites in polar orthorhombic HfO2, at the charge -2", "what_changes": "the partner", "about": "These values are gathered from the members' own records, and the series may have further members that aren't given here. A pair of members is compared in the methods that have both. The methods disagree on it if two put it in opposite orders, each by more than any stated margin, and it's otherwise too close to tell if one is within that margin. Signs are counted likewise. A percentage is null where the mean size is within the margin. Agreement between methods doesn't show that they're right.", "quantities": [{"quantity": "the relaxation volume with the Fermi level tied to the valence band's edge, in Å³", "methods_and_checks": ["Plane-wave PAW DFT, from supercells' stresses, with each method on its own lattice. Against measurements, and as a share of their mean size, HSE06 missed the volumes of 12 dopants in Si, Ge, GaAs and diamond by 20% on average, the pressure shifts of 16 levels in Si, Ge, GaAs and InP by 19%, and the traceless dipoles of 6 defects in Si and diamond by 26%, with every clear sign right. Most of those levels' shifts are largely the band's own. No other host was checked, and so no oxide or nitride."], "members": [{"member": "an interstitial H", "HSE06": 3.1, "DD-r²SCAN": 3.3, "r²SCAN": 3.3}, {"member": "an interstitial O", "HSE06": 5.6, "DD-r²SCAN": 5.4, "r²SCAN": 5.5}], "agreement": {"margin": 0.7, "all methods": {"on_each_member's_sign": {"agree": 2, "disagree": 0}, "on_each_pair's_order": {"agree": 1, "disagree": 0}}, "DD-r²SCAN against HSE06": {"on_each_member's_sign": {"agree": 2, "disagree": 0}, "on_each_pair's_order": {"agree": 1, "disagree": 0}, "mean_difference": 0.0, "mean_absolute_difference_as_percent_of_the_mean_size": 4.6, "mean_absolute_difference_in_changes_between_members_as_percent_of_their_mean_size": 16.0}, "r²SCAN against HSE06": {"on_each_member's_sign": {"agree": 2, "disagree": 0}, "on_each_pair's_order": {"agree": 1, "disagree": 0}, "mean_difference": 0.05, "mean_absolute_difference_as_percent_of_the_mean_size": 3.4, "mean_absolute_difference_in_changes_between_members_as_percent_of_their_mean_size": 12.0}}}]}